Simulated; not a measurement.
{"formula": "BaPd2InSi", "space_group": "P4/nmm", "property": "Bader charges", "method": {"name": "r²SCAN, with Bader's analysis of the density", "program": "our DFT code", "known_error": "In our tests on over 100 crystals, our DFT code's and VASP's mean charges of an element differed by 0.01 e in the median, and by about 0.3 e at most, in perchlorates, where our DFT code's match a calculation with all the electrons."}, "notes": ["Sites are numbered by element in the order of the structure's list, and are given only where an element's atoms differ by 0.05 e or more.", "A Bader charge is not an oxidation state: in a salt it's usually smaller, and in an alloy it also counts how the atoms share the space.", "Our own script averages the atoms' charges, and gives any maximum of the density on a bond between two like atoms of a non-metal or metalloid to those atoms.", "Electrons between the atoms, as in an electride, count as an atom's unless the density has a maximum there."], "structure": {"origin_choice": 2, "cell": {"a": 4.514, "c": 10.767}, "sites": [["Ba", "2c", 0.25, 0.25, 0.2364], ["Pd", "2a", 0.75, 0.25, 0], ["Pd", "2c", 0.25, 0.25, 0.6636], ["In", "2b", 0.75, 0.25, 0.5], ["Si", "2c", 0.25, 0.25, 0.8975]], "relaxed_in": "r²SCAN", "starting_structure": "a guess, made by putting other elements into a known structure and scaling its cell"}, "values": {"mean_charges_e": {"Ba": 1.27, "Pd": -0.82, "In": 0.16, "Si": 0.21}, "charges_of_unlike_sites_e": {"Pd1": -0.72, "Pd2": -0.91}, "mean_basin_volumes_Å3": {"Ba": 24.5, "Pd": 22.7, "In": 22.9, "Si": 16.9}}, "ground_state": {"method": "r²SCAN", "program": "our DFT code", "energy_above_hull_meV_per_atom": 38, "magnetic_order": "none"}, "run_times": {"this_property": ["Our DFT code, r²SCAN single point with Bader charges (10 atoms, 384 k-points): 26 s on 4 vCPUs (AMD EPYC)."]}}